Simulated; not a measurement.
{"material": "P2₁/c Ba₂TiO₄(10-1) on P2₁/m ZrSe₃(001)", "family": "junctions of semiconductors and insulators", "design": {"substrate": "ZrSe3", "film": "Ba2TiO4", "fit": 1}, "method": "One abrupt interface between two stoichiometric slabs in vacuum, at 0 K, with the film strained to the substrate. Indices are on the axes of each space group's standard setting. Each crystal was relaxed beforehand in r²SCAN+rVV10 in VASP. The learned potential PET-MAD ranked its faces and endings, and with D3 chose the arrangement, and but for magnetic metals and some other magnets set the film's thinning and inner displacements and each slab's far face, which DFT holds as they are. r²SCAN+rVV10 in our DFT code (PAW, 480 eV, dipole correction) relaxed up to 6 Å on each side of the interface, and the same atoms of each slab alone, for up to three pairs of endings. The values are those of the pair with the highest work of separation less the cost of its two cuts, which is the potential's less what the bare slabs gain in DFT. Band edges are those of the unstrained bulk crystals in HSE06, plus any spin–orbit shift from r²SCAN in VASP, lined up by the atoms' potentials in each slab's middle, and followed to the interface along any field there.", "check_against_measurements": {"summary": "The valence offsets were compared with published measurements on 103 pairs, whatever face was measured, and the conduction offsets on 40, many of them derived from measured gaps. They were 0.91 and 0.93 eV off (root mean square). Half of the valence offsets were within 0.38 eV, but 19 missed by over 1 eV, and the worst by 3.9 eV. Sorted afterwards, those with a face that is said to be made neutral by a partly filled plane, or with a warning of a field, did no better than predicting no change, and those with a gap of over 6 eV were about 1.2 eV off. The work and the dipole are unchecked. About a fifth of the library was added after this comparison: most of its magnets, ordered alloys and semimetals, every crystal of over 24 atoms, and those with Pr, Nd or a noble gas.", "properties": {"valence offset": {"bar": "missed, with a mean error in a change of 0.92 eV, against a bar of 0.35 and 1.76 for predicting no change", "least_change_taken_as_resolved": "0.95 eV"}, "conduction offset": {"bar": "missed, with a mean error in a change of 0.70 eV, against a bar of 0.35 and 1.42 for predicting no change", "least_change_taken_as_resolved": "0.95 eV"}}}, "warnings": ["Only those faces of Ba₂TiO₄ that have small cells were tried, so it may have one of lower energy.", "Nothing tests how far the two crystals would react in time, or whether this interface could be grown. Other faces, endings or oxygen contents can give very different values."], "caution": "Some of these results are doubtful; see the notes after them.", "substrate": {"formula": "ZrSe3", "space_group": "P2_1/m", "lattice_lengths_A": [5.418, 3.761, 9.544], "face": "(001)", "cells_in_the_ending": 1, "outer_planes_before_relaxing": "Se₂, Zr at 1.7 Å, Se at 2.6 Å", "on_the_relaxed_bare_face": "each element's outermost atom lies at a depth of 0.0 Å for Se and 1.6 Å for Zr", "hse06_gap_eV": 0.95, "r2scan_rvv10_gap_without_spin_orbit_coupling_eV": 0.56, "spin_orbit_coupling_included": true, "bare_ionisation_energy_eV": 5.71, "bare_electron_affinity_eV": 4.77}, "film": {"formula": "Ba2TiO4", "space_group": "P2_1/c", "lattice_lengths_A": [6.095, 7.654, 11.82], "face": "(10-1)", "cells_in_the_ending": 1, "outer_planes_before_relaxing": "O₂, O₂ at 1.2 Å, Ba₄Ti₂ at 1.5 Å, O₂ at 1.8 Å (the cut goes through a plane of O₄, and leaves it partly filled, with O₂)", "on_the_relaxed_bare_face": "each element's outermost atom lies at a depth of 0.0 Å for O, 0.5 Å for Ba and 1.2 Å for Ti", "note": "The lattice lengths are the unstrained crystal's, and the bare levels the strained film's.", "hse06_gap_eV": 5.76, "r2scan_rvv10_gap_without_spin_orbit_coupling_eV": 4.77, "spin_orbit_coupling_included": true, "bare_ionisation_energy_eV": 6.04, "bare_electron_affinity_eV": 0.27}, "fit": "1 cell of Ba₂TiO₄(10-1) on 4 of ZrSe₃(001), with [010] along [010], in 81.5 Å² and 180 atoms; the film is strained by +3.2% and −1.7% in the plane and −0.5% along its normal", "values": {"valence_offset_eV": -0.59, "conduction_offset_eV": 4.23, "work_of_separation_J_per_m2": 0.34, "shortest_distance_across_A": 3.16, "interface_dipole_eV": -0.27, "alignment": "straddling (type I), with the lower conduction edge in ZrSe₃ and the higher valence edge in ZrSe₃"}, "standard_errors": {}, "definitions": {"valence_offset_eV": "The film's valence edge less the substrate's.", "conduction_offset_eV": "The film's conduction edge less the substrate's.", "work_of_separation_J_per_m2": "The energy to part the interface into two relaxed slabs, with the film still strained.", "shortest_distance_across_A": "The shortest distance between an atom of the substrate and one of the film.", "interface_dipole_eV": "How far joining raises the film's levels against the substrate's, from where a common vacuum level puts them."}, "search": ["the learned potential PET-MAD, with D3's dispersion, relaxed 32 placings, and has a work of separation of 0.47 J/m² for this one", "ZrSe₃ ends, before relaxing and in one cell of its face, in Se₂, Zr at 1.7 Å, Se at 2.6 Å", "Ba₂TiO₄ ends, before relaxing and in one cell of its face, in O₂, O₂ at 1.2 Å, Ba₄Ti₂ at 1.5 Å, O₂ at 1.8 Å (the cut goes through a plane of O₄, and leaves it partly filled, with O₂)"], "other_endings": [], "bonding": "shortest distance across 3.16 Å (O–Se, the film's atom first); contacts within 1.17 times their covalent radii and 0.7 Å of both atoms' shortest: Ba–Se 7.4 per nm² at 3.61–3.90 Å", "structure": {"cell_A": [[7.522, 0.0, 0.0], [0.0, 10.835, 0.0], [0.0, 0.0, 60.48]], "symbols": "Se Se Zr Se Se Zr Se Se Se Se Zr Se Se Zr Se Se Se Se Zr Se Se Zr Se Se Se Se Zr Se Se Zr Se Se Se Se Zr Se Se Zr Se Se Se Se Zr Se Se Zr Se Se Se Se Zr Se Se Zr Se Se Se Se Zr Se Se Zr Se Se Se Se Zr Se Se Zr Se Se Se Se Zr Se Se Zr Se Se Se Se Zr Se Se Zr Se Se Se Se Zr Se Se Zr Se Se O O O O Ba Ba Ti Ti Ba Ba O O O O O O O O Ba Ba Ti Ti Ba Ba O O O O O O O O Ba Ba Ti Ti Ba Ba O O O O O O O O Ba Ba Ti Ti Ba Ba O O O O O O O O Ba Ba Ti Ti Ba Ba O O O O O O O O Ba Ba Ti Ti Ba Ba O O O O", "substrate_atoms": 96, "positions_from_the_learned_potential_A": [[0.94, 5.23, 7.66], [0.93, 2.16, 7.69], [2.82, 0.98, 9.31], [2.82, 3.69, 10.29], [0.94, 0.98, 11.29], [0.94, 3.69, 12.27], [2.82, 2.49, 13.88], [2.82, 4.84, 13.94], [0.94, 1.06, 17.12], [0.94, 3.41, 17.17], [2.82, 2.21, 18.78], [2.82, 4.92, 19.75], [0.94, 2.21, 20.77], [0.94, 4.92, 21.74], [2.82, 3.72, 23.34], [2.82, 0.66, 23.4], [0.94, 2.29, 26.58], [0.94, 4.64, 26.64], [2.82, 3.45, 28.24], [2.82, 0.74, 29.2], [0.94, 3.46, 30.23], [0.94, 0.73, 31.17], [2.81, 4.96, 32.8], [2.79, 1.88, 32.78], [0.94, 10.65, 7.66], [0.93, 7.57, 7.69], [2.82, 6.4, 9.31], [2.82, 9.11, 10.29], [0.94, 6.4, 11.29], [0.94, 9.11, 12.27], [2.82, 7.91, 13.88], [2.82, 10.26, 13.94], [0.94, 6.47, 17.12], [0.94, 8.83, 17.17], [2.82, 7.63, 18.78], [2.82, 10.34, 19.75], [0.94, 7.63, 20.77], [0.94, 10.34, 21.74], [2.82, 9.14, 23.34], [2.82, 6.08, 23.4], [0.94, 7.71, 26.58], [0.94, 10.06, 26.64], [2.82, 8.86, 28.24], [2.82, 6.16, 29.25], [0.94, 8.85, 30.23], [0.93, 6.17, 31.22], [2.84, 10.37, 32.78], [2.85, 7.33, 32.92], [4.7, 5.23, 7.66], [4.69, 2.16, 7.69], [6.58, 0.98, 9.31], [6.58, 3.69, 10.29], [4.7, 0.98, 11.29], [4.7, 3.69, 12.27], [6.58, 2.49, 13.88], [6.58, 4.84, 13.94], [4.7, 1.06, 17.12], [4.7, 3.41, 17.17], [6.58, 2.21, 18.78], [6.58, 4.92, 19.75], [4.7, 2.21, 20.77], [4.7, 4.92, 21.74], [6.58, 3.72, 23.34], [6.58, 0.66, 23.4], [4.7, 2.29, 26.58], [4.7, 4.64, 26.64], [6.58, 3.45, 28.24], [6.58, 0.73, 29.2], [4.7, 3.45, 30.23], [4.7, 0.72, 31.18], [6.59, 5.0, 32.91], [6.57, 1.94, 32.75], [4.7, 10.65, 7.66], [4.69, 7.57, 7.69], [6.58, 6.4, 9.31], [6.58, 9.11, 10.29], [4.7, 6.4, 11.29], [4.7, 9.11, 12.27], [6.58, 7.91, 13.88], [6.58, 10.26, 13.94], [4.7, 6.47, 17.12], [4.7, 8.83, 17.17], [6.58, 7.63, 18.78], [6.58, 10.34, 19.75], [4.7, 7.63, 20.77], [4.7, 10.34, 21.74], [6.58, 9.14, 23.34], [6.58, 6.08, 23.4], [4.7, 7.71, 26.58], [4.7, 10.06, 26.64], [6.58, 8.86, 28.24], [6.59, 6.16, 29.24], [4.71, 8.85, 30.23], [4.72, 6.17, 31.21], [6.6, 10.42, 32.84], [6.59, 7.36, 32.92], [6.83, 9.99, 52.82], [3.18, 7.88, 52.7], [3.55, 5.0, 51.6], [2.07, 0.34, 52.13], [2.13, 2.85, 51.44], [4.33, 10.06, 51.84], [4.04, 6.74, 51.6], [0.35, 10.83, 51.62], [0.55, 7.78, 52.39], [5.92, 3.93, 51.16], [5.88, 6.76, 51.66], [7.21, 1.59, 51.04], [0.32, 9.57, 50.26], [3.64, 7.41, 49.95], [0.75, 4.36, 49.97], [4.16, 2.5, 49.9], [4.5, 10.46, 49.05], [5.8, 5.15, 48.78], [5.97, 8.0, 48.77], [3.26, 5.12, 48.62], [3.82, 1.27, 48.59], [0.03, 4.95, 48.42], [7.07, 1.17, 48.43], [2.16, 9.03, 48.39], [2.05, 1.13, 48.34], [0.78, 6.57, 48.02], [0.41, 3.76, 47.11], [4.6, 1.75, 47.01], [7.25, 9.63, 47.01], [3.9, 7.61, 46.91], [3.53, 4.86, 45.93], [2.29, 10.3, 45.72], [2.16, 2.34, 45.63], [4.78, 10.22, 45.58], [4.28, 6.48, 45.54], [0.52, 10.13, 45.44], [1.01, 6.4, 45.4], [5.92, 3.44, 45.35], [6.05, 6.32, 45.27], [7.28, 0.91, 45.05], [0.15, 8.98, 44.09], [3.48, 6.98, 43.98], [0.84, 4.02, 43.98], [4.18, 2.0, 43.88], [4.55, 10.09, 42.89], [5.79, 4.7, 42.69], [5.93, 7.57, 42.61], [3.31, 4.61, 42.55], [3.8, 0.87, 42.51], [0.04, 4.53, 42.42], [7.07, 0.79, 42.37], [2.17, 8.67, 42.32], [2.04, 0.71, 42.24], [0.8, 6.14, 42.03], [0.41, 3.38, 41.05], [4.6, 1.38, 40.95], [7.25, 9.25, 40.95], [3.9, 7.24, 40.85], [3.57, 4.45, 39.93], [2.28, 9.87, 39.72], [2.15, 1.96, 39.57], [4.78, 9.85, 39.49], [4.3, 6.07, 39.51], [0.54, 9.72, 39.36], [1.08, 5.94, 39.29], [5.88, 3.04, 39.2], [6.06, 5.9, 39.2], [7.35, 0.52, 38.93], [0.21, 8.48, 38.06], [3.58, 6.68, 37.96], [0.76, 3.62, 38.05], [4.06, 1.34, 37.89], [4.64, 9.43, 36.85], [5.92, 4.16, 36.53], [5.93, 7.09, 36.7], [3.65, 3.36, 35.76], [3.87, 0.2, 36.45], [0.23, 4.22, 36.42], [7.34, 0.89, 36.11], [2.2, 8.11, 36.35], [2.12, 10.69, 36.1], [0.74, 5.97, 36.37], [1.02, 3.06, 35.31], [4.75, 1.14, 35.22]], "relaxed_positions_A": [[0.94, 5.23, 7.66], [0.93, 2.16, 7.69], [2.82, 0.98, 9.31], [2.82, 3.69, 10.29], [0.94, 0.98, 11.29], [0.94, 3.69, 12.27], [2.82, 2.49, 13.88], [2.82, 4.84, 13.94], [0.94, 1.06, 17.12], [0.94, 3.41, 17.17], [2.82, 2.21, 18.78], [2.82, 4.92, 19.75], [0.94, 2.21, 20.77], [0.94, 4.92, 21.74], [2.82, 3.72, 23.34], [2.82, 0.66, 23.4], [0.94, 2.29, 26.58], [0.94, 4.64, 26.64], [2.82, 3.45, 28.24], [2.83, 0.74, 29.19], [0.94, 3.45, 30.23], [0.95, 0.73, 31.18], [2.82, 4.97, 32.84], [2.8, 1.89, 32.79], [0.94, 10.65, 7.66], [0.93, 7.57, 7.69], [2.82, 6.4, 9.31], [2.82, 9.11, 10.29], [0.94, 6.4, 11.29], [0.94, 9.11, 12.27], [2.82, 7.91, 13.88], [2.82, 10.26, 13.94], [0.94, 6.47, 17.12], [0.94, 8.83, 17.17], [2.82, 7.63, 18.78], [2.82, 10.34, 19.75], [0.94, 7.63, 20.77], [0.94, 10.34, 21.74], [2.82, 9.14, 23.34], [2.82, 6.08, 23.4], [0.94, 7.71, 26.58], [0.94, 10.06, 26.64], [2.82, 8.86, 28.24], [2.82, 6.16, 29.24], [0.94, 8.85, 30.23], [0.94, 6.16, 31.22], [2.85, 10.39, 32.8], [2.83, 7.33, 32.89], [4.7, 5.23, 7.66], [4.69, 2.16, 7.69], [6.58, 0.98, 9.31], [6.58, 3.69, 10.29], [4.7, 0.98, 11.29], [4.7, 3.69, 12.27], [6.58, 2.49, 13.88], [6.58, 4.84, 13.94], [4.7, 1.06, 17.12], [4.7, 3.41, 17.17], [6.58, 2.21, 18.78], [6.58, 4.92, 19.75], [4.7, 2.21, 20.77], [4.7, 4.92, 21.74], [6.58, 3.72, 23.34], [6.58, 0.66, 23.4], [4.7, 2.29, 26.58], [4.7, 4.64, 26.64], [6.58, 3.45, 28.24], [6.58, 0.73, 29.2], [4.7, 3.45, 30.23], [4.7, 0.73, 31.19], [6.6, 4.99, 32.89], [6.58, 1.94, 32.73], [4.7, 10.65, 7.66], [4.69, 7.57, 7.69], [6.58, 6.4, 9.31], [6.58, 9.11, 10.29], [4.7, 6.4, 11.29], [4.7, 9.11, 12.27], [6.58, 7.91, 13.88], [6.58, 10.26, 13.94], [4.7, 6.47, 17.12], [4.7, 8.83, 17.17], [6.58, 7.63, 18.78], [6.58, 10.34, 19.75], [4.7, 7.63, 20.77], [4.7, 10.34, 21.74], [6.58, 9.14, 23.34], [6.58, 6.08, 23.4], [4.7, 7.71, 26.58], [4.7, 10.06, 26.64], [6.58, 8.86, 28.24], [6.59, 6.15, 29.23], [4.71, 8.85, 30.23], [4.71, 6.16, 31.22], [6.6, 10.43, 32.88], [6.58, 7.36, 32.86], [6.82, 9.97, 52.78], [3.16, 7.86, 52.66], [3.54, 4.98, 51.56], [2.05, 0.32, 52.09], [2.12, 2.83, 51.4], [4.31, 10.04, 51.8], [4.03, 6.73, 51.56], [0.34, 10.81, 51.57], [0.53, 7.76, 52.34], [5.91, 3.91, 51.12], [5.86, 6.74, 51.61], [7.2, 1.57, 51.0], [0.31, 9.55, 50.22], [3.63, 7.39, 49.91], [0.73, 4.34, 49.92], [4.14, 2.48, 49.85], [4.49, 10.45, 49.01], [5.78, 5.13, 48.74], [5.96, 7.98, 48.73], [3.24, 5.1, 48.58], [3.8, 1.25, 48.55], [0.01, 4.93, 48.38], [7.06, 1.15, 48.39], [2.14, 9.01, 48.35], [2.04, 1.11, 48.3], [0.76, 6.55, 47.97], [0.4, 3.74, 47.07], [4.59, 1.73, 46.96], [7.23, 9.61, 46.96], [3.89, 7.59, 46.87], [3.51, 4.84, 45.88], [2.27, 10.28, 45.68], [2.14, 2.32, 45.59], [4.76, 10.2, 45.54], [4.26, 6.46, 45.5], [0.51, 10.11, 45.4], [1.0, 6.38, 45.36], [5.9, 3.42, 45.31], [6.03, 6.3, 45.23], [7.27, 0.89, 45.01], [0.14, 8.96, 44.04], [3.46, 6.96, 43.94], [0.82, 4.0, 43.93], [4.17, 1.98, 43.84], [4.54, 10.07, 42.85], [5.78, 4.68, 42.65], [5.91, 7.55, 42.56], [3.29, 4.59, 42.51], [3.79, 0.86, 42.47], [0.02, 4.51, 42.37], [7.06, 0.77, 42.33], [2.15, 8.65, 42.28], [2.02, 0.69, 42.2], [0.78, 6.12, 41.98], [0.4, 3.36, 41.01], [4.59, 1.36, 40.91], [7.23, 9.23, 40.91], [3.89, 7.22, 40.81], [3.53, 4.42, 39.86], [2.24, 9.84, 39.59], [2.13, 1.93, 39.59], [4.75, 9.85, 39.49], [4.27, 6.05, 39.47], [0.48, 9.72, 39.32], [1.04, 5.88, 39.27], [5.89, 3.03, 39.23], [6.03, 5.87, 39.16], [7.31, 0.54, 38.93], [0.12, 8.5, 38.01], [3.55, 6.63, 37.9], [0.75, 3.56, 37.91], [4.04, 1.41, 37.85], [4.62, 9.49, 36.82], [5.88, 4.25, 36.42], [5.89, 7.11, 36.69], [3.52, 3.43, 36.02], [3.86, 0.27, 36.42], [0.19, 4.27, 36.32], [7.32, 0.99, 36.2], [2.15, 8.19, 36.44], [2.11, 10.79, 36.05], [0.73, 6.0, 36.31], [0.95, 3.14, 35.16], [4.75, 1.23, 35.2]], "largest_force_eV_per_A": 0.037}, "notes_on_the_results": {"warnings": ["Ba₂TiO₄'s bare levels, and so the dipole, are those of its partly filled plane, and may be far from a real surface's. So may the line-up, where the crystals hardly bond.", "Alone, the slab of Ba₂TiO₄ has rearranged, moving an atom of Ba by 1.4 Å, much as in the joined cell. Its bare levels are that slab's, and the work is measured against it."]}, "run_times": ["structure search with the learned potential PET-MAD and D3 (180 atoms): 338 s on 16 vCPUs (AMD EPYC).", "r²SCAN+rVV10 potentials and edges of a bulk crystal in our DFT code, 2 runs (8 to 28 atoms): 10 to 15 s each on 16 vCPUs (AMD EPYC).", "HSE06 band edges of a bulk crystal in our DFT code (8 atoms): 9 s on 16 vCPUs (AMD EPYC).", "HSE06 band edges of a bulk crystal in our DFT code (28 atoms): 9 s on 60 vCPUs (AMD EPYC).", "r²SCAN+rVV10 relaxation of a slab in our DFT code, 3 runs (84 to 180 atoms): 187 to 3,251 s each on 16 vCPUs (Intel Xeon).", "r²SCAN+rVV10 single point of a slab in our DFT code, 3 runs (84 to 180 atoms): 113 to 961 s each on 16 vCPUs (Intel Xeon)."]}